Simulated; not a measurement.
{"series": "On oxides, a metal atom takes 2 Cl and then 2 N₂H₄", "what_changes": "the surface", "about": "These values are gathered from the members' own records, and the series may have further members that aren't given here. A pair of members is compared in the methods that have both. The methods disagree on it if two put it in opposite orders, each by more than any stated margin, and it's otherwise too close to tell if one is within that margin. Signs are counted likewise. A percentage is null where the mean size is within the margin. Agreement between methods doesn't show that they're right.", "quantities": [{"quantity": "the energy to take up the last ligand, in eV", "methods_and_checks": ["A model of a step in thermal atomic layer etching. Materials and reagents are varied systematically, so this pair needn't be a known or workable etch. Each value is the energy of its equation's right side less the left, so a large positive one is a very unfavourable step. What isn't in square brackets is a gas. Each gas is the one written molecule, though some would condense or form dimers, as those of Al and Ga do strongly. Plane-wave PAW DFT, with no zero-point terms. Learned potentials proposed the structures, r²SCAN+rVV10 converged them, and any other method is a single point on those. RPBE has no dispersion term, so can put a state that dispersion binds, as it does a large adsorbed molecule, far too high. This sort of step hasn't been checked against measurements on surfaces. With two or more ligands on the atom, one search alone can miss a far lower form. "], "members": [{"member": "bare MgO(100)", "note": "[Mg with 2 Cl and 1 N₂H₄, 2 H] + N₂H₄ → [Mg with 2 Cl and 2 N₂H₄, 2 H]. With 2 Cl and 1 N₂H₄, the Mg atom has moved 2.4 Å from its site, and is already partly removed. With 2 Cl and 2 N₂H₄, the Mg atom has moved 2.6 Å from its site, and is already partly removed. By a learned potential, the surface with 2 Cl and 2 N₂H₄ on its Mg atom and 2 H on its O atoms is metastable by about 1.0 eV.", "r²SCAN+rVV10": -1.21, "HSE06-D3(BJ)": -1.17, "rev-vdW-DF2": -1.06, "RPBE": -0.37, "ωB97M-V": -1.2}, {"member": "bare wurtzite ZnO(10-10)", "note": "[Zn with 2 Cl and 1 N₂H₄, 2 H] + N₂H₄ → [Zn with 2 Cl and 2 N₂H₄, 2 H]. With 2 Cl and 1 N₂H₄, 1 of the surface's own O has changed site. That state's energy includes this, on which the methods can differ much. With 2 Cl and 1 N₂H₄, a ligand is mainly bonded to a neighbouring Zn atom. With 2 Cl and 2 N₂H₄, the Zn atom has moved 7.0 Å from its site, and is already partly removed. By a learned potential, the surface with 2 Cl and 1 N₂H₄ on its Zn atom and 2 H on its O atoms is metastable by about 0.6 eV. Its own record lists a doubt.", "r²SCAN+rVV10": -1.5, "HSE06-D3(BJ)": -1.4, "rev-vdW-DF2": -1.36, "RPBE": -0.8, "ωB97M-V": -1.44}], "agreement": {"margin": 0.03, "all methods but RPBE": {"on_each_member's_sign": {"agree": 2, "disagree": 0}, "on_each_pair's_order": {"agree": 1, "disagree": 0}}, "all methods": {"on_each_member's_sign": {"agree": 2, "disagree": 0}, "on_each_pair's_order": {"agree": 1, "disagree": 0}}, "HSE06-D3(BJ) against r²SCAN+rVV10": {"on_each_member's_sign": {"agree": 2, "disagree": 0}, "on_each_pair's_order": {"agree": 1, "disagree": 0}, "mean_difference": 0.07, "mean_absolute_difference_as_percent_of_the_mean_size": 5.2, "mean_absolute_difference_in_changes_between_members_as_percent_of_their_mean_size": 20.7}, "rev-vdW-DF2 against r²SCAN+rVV10": {"on_each_member's_sign": {"agree": 2, "disagree": 0}, "on_each_pair's_order": {"agree": 1, "disagree": 0}, "mean_difference": 0.145, "mean_absolute_difference_as_percent_of_the_mean_size": 10.7, "mean_absolute_difference_in_changes_between_members_as_percent_of_their_mean_size": 3.4}, "ωB97M-V against r²SCAN+rVV10": {"on_each_member's_sign": {"agree": 2, "disagree": 0}, "on_each_pair's_order": {"agree": 1, "disagree": 0}, "mean_difference": 0.035, "mean_absolute_difference_as_percent_of_the_mean_size": 2.6, "mean_absolute_difference_in_changes_between_members_as_percent_of_their_mean_size": 17.2}, "RPBE against r²SCAN+rVV10": {"on_each_member's_sign": {"agree": 2, "disagree": 0}, "on_each_pair's_order": {"agree": 1, "disagree": 0}, "mean_difference": 0.77, "mean_absolute_difference_as_percent_of_the_mean_size": 56.8, "mean_absolute_difference_in_changes_between_members_as_percent_of_their_mean_size": 48.3}}}, {"quantity": "the energy for the atom to leave with its ligands, in eV", "methods_and_checks": ["A model of a step in thermal atomic layer etching. Materials and reagents are varied systematically, so this pair needn't be a known or workable etch. Each value is the energy of its equation's right side less the left, so a large positive one is a very unfavourable step. What isn't in square brackets is a gas. Each gas is the one written molecule, though some would condense or form dimers, as those of Al and Ga do strongly. Plane-wave PAW DFT, with no zero-point terms. Learned potentials proposed the structures, r²SCAN+rVV10 converged them, and any other method is a single point on those. RPBE has no dispersion term, so can put a state that dispersion binds, as it does a large adsorbed molecule, far too high. This sort of step hasn't been checked against measurements on surfaces. With two or more ligands on the atom, one search alone can miss a far lower form. "], "members": [{"member": "bare MgO(100)", "note": "[Mg with 2 Cl and 2 N₂H₄, 2 H] → [vacancy, 2 H] + MgCl₂(N₂H₄)₂. With 2 Cl and 2 N₂H₄, the Mg atom has moved 2.6 Å from its site, and is already partly removed. By a learned potential, the surface with 2 Cl and 2 N₂H₄ on its Mg atom and 2 H on its O atoms is metastable by about 1.0 eV.", "r²SCAN+rVV10": 3.03, "HSE06-D3(BJ)": 3.37, "rev-vdW-DF2": 2.59, "RPBE": 0.98, "ωB97M-V": 3.01}, {"member": "bare wurtzite ZnO(10-10)", "note": "[Zn with 2 Cl and 2 N₂H₄, 2 H] → [vacancy, 2 H] + ZnCl₂(N₂H₄)₂. With 2 Cl and 2 N₂H₄, the Zn atom has moved 7.0 Å from its site, and is already partly removed. By a learned potential, the surface with 2 Cl and 2 N₂H₄ on its Zn atom and 2 H on its O atoms is metastable by about 0.4 eV. Its own record lists a doubt.", "r²SCAN+rVV10": 4.3, "HSE06-D3(BJ)": 4.27, "rev-vdW-DF2": 3.76, "RPBE": 1.93, "ωB97M-V": 4.25}], "agreement": {"margin": 0.03, "all methods but RPBE": {"on_each_member's_sign": {"agree": 2, "disagree": 0}, "on_each_pair's_order": {"agree": 1, "disagree": 0}}, "all methods": {"on_each_member's_sign": {"agree": 2, "disagree": 0}, "on_each_pair's_order": {"agree": 1, "disagree": 0}}, "HSE06-D3(BJ) against r²SCAN+rVV10": {"on_each_member's_sign": {"agree": 2, "disagree": 0}, "on_each_pair's_order": {"agree": 1, "disagree": 0}, "mean_difference": 0.155, "mean_absolute_difference_as_percent_of_the_mean_size": 5.0, "mean_absolute_difference_in_changes_between_members_as_percent_of_their_mean_size": 29.1}, "rev-vdW-DF2 against r²SCAN+rVV10": {"on_each_member's_sign": {"agree": 2, "disagree": 0}, "on_each_pair's_order": {"agree": 1, "disagree": 0}, "mean_difference": -0.49, "mean_absolute_difference_as_percent_of_the_mean_size": 13.4, "mean_absolute_difference_in_changes_between_members_as_percent_of_their_mean_size": 7.9}, "ωB97M-V against r²SCAN+rVV10": {"on_each_member's_sign": {"agree": 2, "disagree": 0}, "on_each_pair's_order": {"agree": 1, "disagree": 0}, "mean_difference": -0.035, "mean_absolute_difference_as_percent_of_the_mean_size": 1.0, "mean_absolute_difference_in_changes_between_members_as_percent_of_their_mean_size": 2.4}, "RPBE against r²SCAN+rVV10": {"on_each_member's_sign": {"agree": 2, "disagree": 0}, "on_each_pair's_order": {"agree": 1, "disagree": 0}, "mean_difference": -2.21, "mean_absolute_difference_as_percent_of_the_mean_size": 60.3, "mean_absolute_difference_in_changes_between_members_as_percent_of_their_mean_size": 25.2}}}, {"quantity": "the energy of the whole removal from this site, in eV", "methods_and_checks": ["A model of a step in thermal atomic layer etching. Materials and reagents are varied systematically, so this pair needn't be a known or workable etch. Each value is the energy of its equation's right side less the left, so a large positive one is a very unfavourable step. What isn't in square brackets is a gas. Each gas is the one written molecule, though some would condense or form dimers, as those of Al and Ga do strongly. Plane-wave PAW DFT, with no zero-point terms. Learned potentials proposed the structures, r²SCAN+rVV10 converged them, and any other method is a single point on those. RPBE has no dispersion term, so can put a state that dispersion binds, as it does a large adsorbed molecule, far too high. This sort of step hasn't been checked against measurements on surfaces. With two or more ligands on the atom, one search alone can miss a far lower form. "], "members": [{"member": "bare MgO(100)", "note": "[surface] + 2 HCl + 2 N₂H₄ → [vacancy, 2 H] + MgCl₂(N₂H₄)₂.", "r²SCAN+rVV10": -1.72, "HSE06-D3(BJ)": -1.38, "rev-vdW-DF2": -1.49, "RPBE": -1.16, "ωB97M-V": -1.59}, {"member": "bare wurtzite ZnO(10-10)", "note": "[surface] + 2 HCl + 2 N₂H₄ → [vacancy, 2 H] + ZnCl₂(N₂H₄)₂. Its own record lists a doubt.", "r²SCAN+rVV10": -3.28, "HSE06-D3(BJ)": -3.17, "rev-vdW-DF2": -3.07, "RPBE": -2.84, "ωB97M-V": -3.25}], "agreement": {"margin": 0.03, "all methods but RPBE": {"on_each_member's_sign": {"agree": 2, "disagree": 0}, "on_each_pair's_order": {"agree": 1, "disagree": 0}}, "all methods": {"on_each_member's_sign": {"agree": 2, "disagree": 0}, "on_each_pair's_order": {"agree": 1, "disagree": 0}}, "HSE06-D3(BJ) against r²SCAN+rVV10": {"on_each_member's_sign": {"agree": 2, "disagree": 0}, "on_each_pair's_order": {"agree": 1, "disagree": 0}, "mean_difference": 0.225, "mean_absolute_difference_as_percent_of_the_mean_size": 9.0, "mean_absolute_difference_in_changes_between_members_as_percent_of_their_mean_size": 14.7}, "rev-vdW-DF2 against r²SCAN+rVV10": {"on_each_member's_sign": {"agree": 2, "disagree": 0}, "on_each_pair's_order": {"agree": 1, "disagree": 0}, "mean_difference": 0.22, "mean_absolute_difference_as_percent_of_the_mean_size": 8.8, "mean_absolute_difference_in_changes_between_members_as_percent_of_their_mean_size": 1.3}, "ωB97M-V against r²SCAN+rVV10": {"on_each_member's_sign": {"agree": 2, "disagree": 0}, "on_each_pair's_order": {"agree": 1, "disagree": 0}, "mean_difference": 0.08, "mean_absolute_difference_as_percent_of_the_mean_size": 3.2, "mean_absolute_difference_in_changes_between_members_as_percent_of_their_mean_size": 6.4}, "RPBE against r²SCAN+rVV10": {"on_each_member's_sign": {"agree": 2, "disagree": 0}, "on_each_pair's_order": {"agree": 1, "disagree": 0}, "mean_difference": 0.5, "mean_absolute_difference_as_percent_of_the_mean_size": 20.0, "mean_absolute_difference_in_changes_between_members_as_percent_of_their_mean_size": 7.7}}}, {"quantity": "the energy of the whole removal from the bulk crystal, in eV", "methods_and_checks": ["A model of a step in thermal atomic layer etching. Materials and reagents are varied systematically, so this pair needn't be a known or workable etch. Each value is the energy of its equation's right side less the left, so a large positive one is a very unfavourable step. What isn't in square brackets is a gas. Each gas is the one written molecule, though some would condense or form dimers, as those of Al and Ga do strongly. Plane-wave PAW DFT, with no zero-point terms. Learned potentials proposed the structures, r²SCAN+rVV10 converged them, and any other method is a single point on those. RPBE has no dispersion term, so can put a state that dispersion binds, as it does a large adsorbed molecule, far too high. This sort of step hasn't been checked against measurements on surfaces. With two or more ligands on the atom, one search alone can miss a far lower form. "], "members": [{"member": "bare MgO(100)", "note": "[Mg's share of the crystal] + 2 HCl + 2 N₂H₄ → MgCl₂(N₂H₄)₂ + H₂O. It doesn't depend on the face.", "r²SCAN+rVV10": -1.27, "HSE06-D3(BJ)": -1.02, "rev-vdW-DF2": -1.22, "RPBE": -1.38, "ωB97M-V": -1.2}, {"member": "bare wurtzite ZnO(10-10)", "note": "[Zn's share of the crystal] + 2 HCl + 2 N₂H₄ → ZnCl₂(N₂H₄)₂ + H₂O. It doesn't depend on the face. Its own record lists a doubt.", "r²SCAN+rVV10": -2.03, "HSE06-D3(BJ)": -2.01, "rev-vdW-DF2": -1.97, "RPBE": -2.08, "ωB97M-V": -1.99}], "agreement": {"margin": 0.03, "all methods but RPBE": {"on_each_member's_sign": {"agree": 2, "disagree": 0}, "on_each_pair's_order": {"agree": 1, "disagree": 0}}, "all methods": {"on_each_member's_sign": {"agree": 2, "disagree": 0}, "on_each_pair's_order": {"agree": 1, "disagree": 0}}, "HSE06-D3(BJ) against r²SCAN+rVV10": {"on_each_member's_sign": {"agree": 2, "disagree": 0}, "on_each_pair's_order": {"agree": 1, "disagree": 0}, "mean_difference": 0.135, "mean_absolute_difference_as_percent_of_the_mean_size": 8.2, "mean_absolute_difference_in_changes_between_members_as_percent_of_their_mean_size": 30.3}, "rev-vdW-DF2 against r²SCAN+rVV10": {"on_each_member's_sign": {"agree": 2, "disagree": 0}, "on_each_pair's_order": {"agree": 1, "disagree": 0}, "mean_difference": 0.055, "mean_absolute_difference_as_percent_of_the_mean_size": 3.3, "mean_absolute_difference_in_changes_between_members_as_percent_of_their_mean_size": 1.3}, "ωB97M-V against r²SCAN+rVV10": {"on_each_member's_sign": {"agree": 2, "disagree": 0}, "on_each_pair's_order": {"agree": 1, "disagree": 0}, "mean_difference": 0.055, "mean_absolute_difference_as_percent_of_the_mean_size": 3.3, "mean_absolute_difference_in_changes_between_members_as_percent_of_their_mean_size": 3.9}, "RPBE against r²SCAN+rVV10": {"on_each_member's_sign": {"agree": 2, "disagree": 0}, "on_each_pair's_order": {"agree": 1, "disagree": 0}, "mean_difference": -0.08, "mean_absolute_difference_as_percent_of_the_mean_size": 4.8, "mean_absolute_difference_in_changes_between_members_as_percent_of_their_mean_size": 7.9}}}]}